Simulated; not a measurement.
{"series": "Thermal ALD on NiSi₂(111) with SiH3N(CH3)2", "what_changes": "the metal's precursor", "about": "These values are gathered from the members' own records, and the series may have further members that aren't given here. A pair of members is compared in the methods that have both. The methods disagree on it if two put it in opposite orders, each by more than any stated margin, and it's otherwise too close to tell if one is within that margin. Signs are counted likewise. A percentage is null where the mean size is within the margin. Agreement between methods doesn't show that they're right.", "quantities": [{"quantity": "the lowest temperature at which the film grows, limited or not, in K", "methods_and_checks": ["Our own mean-field simulations of thermal ALD on one face of the film, every 25 °C from 50 to 650 °C, with rate constants from plane-wave DFT: rev-vdW-DF2's structures and vibrations, and each functional's single points. The model has only the film's own surface and buries free carbon only where a quantity says so, so it can miss the decomposition that ends a real window. It assumes that by-products never return, so that an uphill cycle can run, that a dose of Si or B limits itself, and that just one layer of a compound film can react in a cycle, and mixes freely. It also assumes that H and a co-reactant's own species don't crowd the precursor's, though in DFT's layers they do. Many windows rest on that, so a note gives rev-vdW-DF2's value with shared crowding where it differs. Each cycle has its own list of steps, whose choice can change a carbon-bearing precursor's growth hundreds of times, and decide whether there is any. A full layer can jam, since a step's products need their whole size in it, which can give a false lack of growth. Growth can be very sensitive to those sizes: making one residue 7% smaller cut one cycle's a hundredfold, and giving fragments that differ only in H their own sizes, in place of one, moved some onsets by over 200 K, in several functionals alike. Growth counts as the film's where it's near its composition, the precursor doesn't go on depositing with its residues, and no one foreign solid stays favoured, with over one atom a nm² of its foreign elements on the face, through all the doses (in unlimited growth, the precursor's) of the last cycle, or of most of the last ones where they swing. One usually is after some dose, so a real film may be impure. Growth doesn't count as self-limited where a longer dose of the precursor, or of a co-reactant with Al or Zn, was found to raise the deposit steeply, to several layers. All four functionals put every checked deposition from a halide, a carbonyl or RuO4 too far uphill, by about half of its enthalpy's mean size, so a lack of growth, or etching, may be false even where they agree. This model missed our pass mark against published processes (70% of each outcome right, and temperatures within 50 K, better than guessing their median and 75% in order). So did an earlier version, whose cases guided its changes. It ran at its own doses, on flat faces, and is fitted to no case, but wasn't built blind to any. Growth counted, self-limited or not, at any temperature that the paper tried, unless one foreign solid stayed favoured. The figures are rev-vdW-DF2's. Its new cases are too few for a pass. Of 6 processes that grew the metal, it grew it in 3, but all of those are just old cases with one more dose. In 6 that grew an oxide or a nitride, it grew no metal, but nothing else either. For 7 precursors, its temperatures of decomposition were a mean 219 K from the published ones (42% of the absolute temperature; +162 K with its sign), or 120 K (23%; +40 K) if their carbon can become graphite, against 85 K for guessing their median. Many of the published ones are only upper bounds, and one is disputed. On the old cases, which are no test of the changes, it grew the metal in 19 of the 24 that did (RPBE in 4, and rev-vdW-DF2 in 2 if every adsorbate crowds every other), and wrongly in 3 of the 11 that didn't. It was off by 78 K (16%; +58 K) in 18 lowest reported temperatures of growth, against 47 K for guessing, and by 267 K (50%; +255 K) in 8 of decomposition, or 126 K (24%; +37 K) with graphite, against 86 K. Temperatures outside 50 to 650 °C count as those ends, and without graphite 9 of the 15 precursors didn't decompose below 650 °C. Most of the processes that grew the metal burn the ligands of Ru, Rh or Ir, and none confirms the model's growth from a chloride, or of a silicide or an aluminide. The model also missed our pass mark on published processes for Co, Cu, Ni, Pt, W and four nitrides, with no silicide or aluminide among them. They were listed beforehand, but the model was then changed after runs on closely related cycles, and a few weren't calculated. In rev-vdW-DF2 it grew the metal in 13 of 15 that did (7 if every adsorbate crowds every other, and 4 in RPBE), though two of those were only a Cu precursor's own decomposition. The count stayed at 13 until more of nitrogen's steps were added, which made it 14, but that came after these results had been seen, so the gain is no test. It grew the metal in just 2 of 12 more that had been set aside as poorer tests. It grew a conducting nitride in 2 of 10 that did, and only from 450 °C. Of 28 that gave an oxide, another nitride or nothing, it wrongly grew the conductor in 11 (4 with that crowding), and nothing in 14. With O₂ or O₃ as the only co-reactant, all 12 processes of Co, Cu, Ni and W really gave oxides, but it gave the metal in 7. It was off by a mean 122 K (23% of the absolute temperature; +89 K with its sign) in 11 lowest reported temperatures of growth, most of all on the nitrides, against 79 K for guessing their median. In 11 temperatures of decomposition, many only bounds and none on Cu or Ni, it was off by 264 K (51%; +264 K), or 135 K (26%; +84 K) with graphite, against 66 K. Those figures count as 650 °C the 2 that didn't grow below that, and the 7 that didn't decompose (1 with graphite)."], "members": [{"member": "Ni(CH2CHCH2)2", "note": "None up to 923 K in RPBE. Any metal from the precursor by itself grows at this compound face's rates, though it would soon cover the face, so such growth may be false. The precursor's carbon has no sink in the model's main runs, so any that stays shuts the face, and limits the growth by assumption. A lack of deposition by the precursor alone, or a window's upper end, is therefore no sign that it's stable. A functional was run so long at one temperature at most, so growth may start late at others too. At 200 °C in r²SCAN+rVV10 the cycles don't settle, but swing, and their mean is given. Such swings need the model's uniform layer, and may not be real. Near or below the simulated amounts of Ni*, DFT's layers rebuild the face or react, so their saturation is unsure, and a real face may go on reacting.", "rev-vdW-DF2": 398.0}, {"member": "Ni(CH2CHCH2)Cp", "note": "None up to 923 K in RPBE. With shared crowding, 898 K. The model keeps such atoms on top, for another dose to remove, so a real film may be less pure, or that solid. Any metal from the precursor by itself grows at this compound face's rates, though it would soon cover the face, so such growth may be false. The precursor's carbon has no sink in the model's main runs, so any that stays shuts the face, and limits the growth by assumption. A lack of deposition by the precursor alone, or a window's upper end, is therefore no sign that it's stable. In the other limit, if its carbon can also become graphite with no barrier, which may be too easy, the precursor alone first goes on depositing at 550 °C in rev-vdW-DF2. At 125 °C in rev-vdW-DF2 the cycles don't settle, but swing, and their mean is given. Such swings need the model's uniform layer, and may not be real.", "rev-vdW-DF2": 398.0}, {"member": "Ni(CO)4", "note": "None up to 923 K in RPBE. With shared crowding, none. How much of it would form wasn't calculated. Any metal from the precursor by itself grows at this compound face's rates, though it would soon cover the face, so such growth may be false. That run has only the shared steps, and may crowd the precursor's own O, N or Si differently, so either result may be false. The precursor's carbon has no sink in the model's main runs, so any that stays shuts the face, and limits the growth by assumption. A lack of deposition by the precursor alone, or a window's upper end, is therefore no sign that it's stable.", "rev-vdW-DF2": 473.0, "optB88-vdW": 448.0}, {"member": "Ni(EtCp)2", "note": "None up to 923 K in RPBE. With shared crowding, none. Any metal from the precursor by itself grows at this compound face's rates, though it would soon cover the face, so such growth may be false. The precursor's carbon has no sink in the model's main runs, so any that stays shuts the face, and limits the growth by assumption. A lack of deposition by the precursor alone, or a window's upper end, is therefore no sign that it's stable. Growth counts as self-limited at 500 to 550 °C in r²SCAN+rVV10, though it's unlimited at a lower temperature. Only thresholds tell the two apart, so it may still rise in step with the dose. Near or below the simulated amounts of Ni*, DFT's layers rebuild the face or react, so their saturation is unsure, and a real face may go on reacting.", "rev-vdW-DF2": 373.0, "optB88-vdW": 398.0}, {"member": "Ni(Me-amd)2", "note": "None up to 923 K in rev-vdW-DF2, optB88-vdW and RPBE. How much of it would form wasn't calculated. Any metal from the precursor by itself grows at this compound face's rates, though it would soon cover the face, so such growth may be false. As the precursor lands, a ligand already lets go of much of its hold on the metal, so its binding includes that, and its first barriers aren't those of the whole molecule. Whether a search finds such a form is partly chance, and can make similar precursors' binding differ by over 2 eV. The precursor's carbon has no sink in the model's main runs, so any that stays shuts the face, and limits the growth by assumption. A lack of deposition by the precursor alone, or a window's upper end, is therefore no sign that it's stable. In the other limit, if its carbon can also become graphite with no barrier, which may be too easy, the precursor alone first goes on depositing at 325 °C in rev-vdW-DF2. Near or below the simulated amounts of Ni*, DFT's layers rebuild the face or react, so their saturation is unsure, and a real face may go on reacting."}, {"member": "Ni(PF3)4", "note": "None up to 923 K in rev-vdW-DF2, r²SCAN+rVV10, optB88-vdW and RPBE."}, {"member": "Ni(acac)2", "note": "None up to 923 K in rev-vdW-DF2, r²SCAN+rVV10, optB88-vdW and RPBE. The precursor's carbon has no sink in the model's main runs, so any that stays shuts the face, and limits the growth by assumption. A lack of deposition by the precursor alone, or a window's upper end, is therefore no sign that it's stable. In the other limit, if its carbon can also become graphite with no barrier, which may be too easy, the precursor alone still stops up to 650 °C in rev-vdW-DF2. Other residues, or fragments that don't reach bare C, can still shut the face, so that is no sign of stability either. Near or below the simulated amounts of O*, DFT's layers rebuild the face or react, so their saturation is unsure, and a real face may go on reacting."}, {"member": "Ni(dmap)2", "note": "None up to 923 K in rev-vdW-DF2, r²SCAN+rVV10, optB88-vdW and RPBE. The cycles already deposit from 873 K in rev-vdW-DF2 (solid SiO2), 923 K in r²SCAN+rVV10 (solid SiO2) and 848 K in optB88-vdW (solid SiO2), and only the favouring of that solid keeps this from counting. How much of it would form wasn't calculated. Any metal from the precursor by itself grows at this compound face's rates, though it would soon cover the face, so such growth may be false. The precursor's carbon has no sink in the model's main runs, so any that stays shuts the face, and limits the growth by assumption. A lack of deposition by the precursor alone, or a window's upper end, is therefore no sign that it's stable. In the other limit, if its carbon can also become graphite with no barrier, which may be too easy, the precursor alone still stops up to 650 °C in rev-vdW-DF2. Other residues, or fragments that don't reach bare C, can still shut the face, so that is no sign of stability either. Near or below the simulated amounts of O*, DFT's layers rebuild the face or react, so their saturation is unsure, and a real face may go on reacting."}, {"member": "Ni(iPr-amd)2", "note": "None up to 923 K in rev-vdW-DF2, r²SCAN+rVV10, optB88-vdW and RPBE. How much of it would form wasn't calculated. Any metal from the precursor by itself grows at this compound face's rates, though it would soon cover the face, so such growth may be false. As the precursor lands, a ligand already lets go of much of its hold on the metal, so its binding includes that, and its first barriers aren't those of the whole molecule. Whether a search finds such a form is partly chance, and can make similar precursors' binding differ by over 2 eV. The precursor's carbon has no sink in the model's main runs, so any that stays shuts the face, and limits the growth by assumption. A lack of deposition by the precursor alone, or a window's upper end, is therefore no sign that it's stable."}, {"member": "Ni(iPr-dad)2", "note": "None up to 923 K in r²SCAN+rVV10, optB88-vdW and RPBE. With shared crowding, none. How much of it would form wasn't calculated. Any metal from the precursor by itself grows at this compound face's rates, though it would soon cover the face, so such growth may be false. The precursor's carbon has no sink in the model's main runs, so any that stays shuts the face, and limits the growth by assumption. A lack of deposition by the precursor alone, or a window's upper end, is therefore no sign that it's stable. In the other limit, if its carbon can also become graphite with no barrier, which may be too easy, the precursor alone first goes on depositing at 400 °C in rev-vdW-DF2.", "rev-vdW-DF2": 898.0}, {"member": "Ni(tmeda)Cl2", "note": "None up to 923 K in RPBE. Any metal from the precursor by itself grows at this compound face's rates, though it would soon cover the face, so such growth may be false. The precursor's carbon has no sink in the model's main runs, so any that stays shuts the face, and limits the growth by assumption. A lack of deposition by the precursor alone, or a window's upper end, is therefore no sign that it's stable. In the other limit, if its carbon can also become graphite with no barrier, which may be too easy, the precursor alone first goes on depositing at 575 °C in rev-vdW-DF2. Each functional takes free Ni(tmeda)Cl2 at its own lowest spin, with 0 unpaired electrons in rev-vdW-DF2, but 2 in r²SCAN+rVV10 and 2 in RPBE. On the face they all began from rev-vdW-DF2's spin, so one that favours another may bind it too weakly, by up to several tenths of an eV. Near or below the simulated amounts of Ni* and Cl*, DFT's layers rebuild the face or react, so their saturation is unsure, and a real face may go on reacting.", "optB88-vdW": 448.0}, {"member": "NiCl2", "note": "None up to 923 K in RPBE. For this halide the functionals may err downhill. rev-vdW-DF2's enthalpy of NiCl2(g) → Ni(s) + Cl2(g) at 25 °C is 0.29 eV, 63% under CCSD(T)'s 0.78 (which uses the metal's measured sublimation), and optB88-vdW's is near it. So their growth, above all by the precursor alone, may be false or begin too cold. Any metal from the precursor by itself grows at this compound face's rates, though it would soon cover the face, so such growth may be false. The model doesn't let it, so any growth there may be false. Near or below the simulated amounts of Ni* and Cl*, DFT's layers rebuild the face or react, so their saturation is unsure, and a real face may go on reacting.", "optB88-vdW": 448.0}, {"member": "NiCp(NO)", "note": "None up to 923 K in rev-vdW-DF2, r²SCAN+rVV10, optB88-vdW and RPBE. The cycles already deposit from 898 K in r²SCAN+rVV10 (solid SiC), and only the favouring of that solid keeps this from counting. How much of it would form wasn't calculated. Any metal from the precursor by itself grows at this compound face's rates, though it would soon cover the face, so such growth may be false. The precursor's carbon has no sink in the model's main runs, so any that stays shuts the face, and limits the growth by assumption. A lack of deposition by the precursor alone, or a window's upper end, is therefore no sign that it's stable. In the other limit, if its carbon can also become graphite with no barrier, which may be too easy, the precursor alone still stops up to 650 °C in rev-vdW-DF2. Other residues, or fragments that don't reach bare C, can still shut the face, so that is no sign of stability either. Near or below the simulated amounts of N* and O*, DFT's layers rebuild the face or react, so their saturation is unsure, and a real face may go on reacting."}, {"member": "NiCp2", "note": "None up to 923 K in RPBE. Any metal from the precursor by itself grows at this compound face's rates, though it would soon cover the face, so such growth may be false. The precursor's carbon has no sink in the model's main runs, so any that stays shuts the face, and limits the growth by assumption. A lack of deposition by the precursor alone, or a window's upper end, is therefore no sign that it's stable. In the other limit, if its carbon can also become graphite with no barrier, which may be too easy, the precursor alone first goes on depositing at 625 °C in rev-vdW-DF2. Such swings need the model's uniform layer, and may not be real.", "rev-vdW-DF2": 348.0}]}, {"quantity": "the lowest temperature at which the precursor by itself goes on depositing its metal, or a carbide, nitride, oxide or phosphide of it, in K", "methods_and_checks": ["Our own mean-field simulations of thermal ALD on one face of the film, every 25 °C from 50 to 650 °C, with rate constants from plane-wave DFT: rev-vdW-DF2's structures and vibrations, and each functional's single points. The model has only the film's own surface and buries free carbon only where a quantity says so, so it can miss the decomposition that ends a real window. It assumes that by-products never return, so that an uphill cycle can run, that a dose of Si or B limits itself, and that just one layer of a compound film can react in a cycle, and mixes freely. It also assumes that H and a co-reactant's own species don't crowd the precursor's, though in DFT's layers they do. Many windows rest on that, so a note gives rev-vdW-DF2's value with shared crowding where it differs. Each cycle has its own list of steps, whose choice can change a carbon-bearing precursor's growth hundreds of times, and decide whether there is any. A full layer can jam, since a step's products need their whole size in it, which can give a false lack of growth. Growth can be very sensitive to those sizes: making one residue 7% smaller cut one cycle's a hundredfold, and giving fragments that differ only in H their own sizes, in place of one, moved some onsets by over 200 K, in several functionals alike. Growth counts as the film's where it's near its composition, the precursor doesn't go on depositing with its residues, and no one foreign solid stays favoured, with over one atom a nm² of its foreign elements on the face, through all the doses (in unlimited growth, the precursor's) of the last cycle, or of most of the last ones where they swing. One usually is after some dose, so a real film may be impure. Growth doesn't count as self-limited where a longer dose of the precursor, or of a co-reactant with Al or Zn, was found to raise the deposit steeply, to several layers. All four functionals put every checked deposition from a halide, a carbonyl or RuO4 too far uphill, by about half of its enthalpy's mean size, so a lack of growth, or etching, may be false even where they agree. This model missed our pass mark against published processes (70% of each outcome right, and temperatures within 50 K, better than guessing their median and 75% in order). So did an earlier version, whose cases guided its changes. It ran at its own doses, on flat faces, and is fitted to no case, but wasn't built blind to any. Growth counted, self-limited or not, at any temperature that the paper tried, unless one foreign solid stayed favoured. The figures are rev-vdW-DF2's. Its new cases are too few for a pass. Of 6 processes that grew the metal, it grew it in 3, but all of those are just old cases with one more dose. In 6 that grew an oxide or a nitride, it grew no metal, but nothing else either. For 7 precursors, its temperatures of decomposition were a mean 219 K from the published ones (42% of the absolute temperature; +162 K with its sign), or 120 K (23%; +40 K) if their carbon can become graphite, against 85 K for guessing their median. Many of the published ones are only upper bounds, and one is disputed. On the old cases, which are no test of the changes, it grew the metal in 19 of the 24 that did (RPBE in 4, and rev-vdW-DF2 in 2 if every adsorbate crowds every other), and wrongly in 3 of the 11 that didn't. It was off by 78 K (16%; +58 K) in 18 lowest reported temperatures of growth, against 47 K for guessing, and by 267 K (50%; +255 K) in 8 of decomposition, or 126 K (24%; +37 K) with graphite, against 86 K. Temperatures outside 50 to 650 °C count as those ends, and without graphite 9 of the 15 precursors didn't decompose below 650 °C. Most of the processes that grew the metal burn the ligands of Ru, Rh or Ir, and none confirms the model's growth from a chloride, or of a silicide or an aluminide. The model also missed our pass mark on published processes for Co, Cu, Ni, Pt, W and four nitrides, with no silicide or aluminide among them. They were listed beforehand, but the model was then changed after runs on closely related cycles, and a few weren't calculated. In rev-vdW-DF2 it grew the metal in 13 of 15 that did (7 if every adsorbate crowds every other, and 4 in RPBE), though two of those were only a Cu precursor's own decomposition. The count stayed at 13 until more of nitrogen's steps were added, which made it 14, but that came after these results had been seen, so the gain is no test. It grew the metal in just 2 of 12 more that had been set aside as poorer tests. It grew a conducting nitride in 2 of 10 that did, and only from 450 °C. Of 28 that gave an oxide, another nitride or nothing, it wrongly grew the conductor in 11 (4 with that crowding), and nothing in 14. With O₂ or O₃ as the only co-reactant, all 12 processes of Co, Cu, Ni and W really gave oxides, but it gave the metal in 7. It was off by a mean 122 K (23% of the absolute temperature; +89 K with its sign) in 11 lowest reported temperatures of growth, most of all on the nitrides, against 79 K for guessing their median. In 11 temperatures of decomposition, many only bounds and none on Cu or Ni, it was off by 264 K (51%; +264 K), or 135 K (26%; +84 K) with graphite, against 66 K. Those figures count as 650 °C the 2 that didn't grow below that, and the 7 that didn't decompose (1 with graphite)."], "members": [{"member": "Ni(CH2CHCH2)2", "note": "Any metal from the precursor by itself grows at this compound face's rates, though it would soon cover the face, so such growth may be false. The precursor's carbon has no sink in the model's main runs, so any that stays shuts the face, and limits the growth by assumption. A lack of deposition by the precursor alone, or a window's upper end, is therefore no sign that it's stable. Near or below the simulated amounts of Ni*, DFT's layers rebuild the face or react, so their saturation is unsure, and a real face may go on reacting.", "RPBE": 498.0}, {"member": "Ni(CH2CHCH2)Cp", "note": "No temperature can be given in RPBE. With shared crowding, 823 K. Any metal from the precursor by itself grows at this compound face's rates, though it would soon cover the face, so such growth may be false. The precursor's carbon has no sink in the model's main runs, so any that stays shuts the face, and limits the growth by assumption. A lack of deposition by the precursor alone, or a window's upper end, is therefore no sign that it's stable. In the other limit, if its carbon can also become graphite with no barrier, which may be too easy, the precursor alone first goes on depositing at 550 °C in rev-vdW-DF2.", "rev-vdW-DF2": 873.0, "r²SCAN+rVV10": 898.0, "optB88-vdW": 873.0}, {"member": "Ni(CO)4", "note": "No temperature can be given in RPBE. With shared crowding, none. Any metal from the precursor by itself grows at this compound face's rates, though it would soon cover the face, so such growth may be false. That run has only the shared steps, and may crowd the precursor's own O, N or Si differently, so either result may be false. The precursor's carbon has no sink in the model's main runs, so any that stays shuts the face, and limits the growth by assumption. A lack of deposition by the precursor alone, or a window's upper end, is therefore no sign that it's stable.", "optB88-vdW": 498.0}, {"member": "Ni(EtCp)2", "note": "No temperature can be given in RPBE. With shared crowding, none. Any metal from the precursor by itself grows at this compound face's rates, though it would soon cover the face, so such growth may be false. The precursor's carbon has no sink in the model's main runs, so any that stays shuts the face, and limits the growth by assumption. A lack of deposition by the precursor alone, or a window's upper end, is therefore no sign that it's stable. Near or below the simulated amounts of Ni*, DFT's layers rebuild the face or react, so their saturation is unsure, and a real face may go on reacting.", "optB88-vdW": 398.0}, {"member": "Ni(Me-amd)2", "note": "With shared crowding, 748 K. Any metal from the precursor by itself grows at this compound face's rates, though it would soon cover the face, so such growth may be false. As the precursor lands, a ligand already lets go of much of its hold on the metal, so its binding includes that, and its first barriers aren't those of the whole molecule. Whether a search finds such a form is partly chance, and can make similar precursors' binding differ by over 2 eV. The precursor's carbon has no sink in the model's main runs, so any that stays shuts the face, and limits the growth by assumption. A lack of deposition by the precursor alone, or a window's upper end, is therefore no sign that it's stable. In the other limit, if its carbon can also become graphite with no barrier, which may be too easy, the precursor alone first goes on depositing at 325 °C in rev-vdW-DF2. Near or below the simulated amounts of Ni*, DFT's layers rebuild the face or react, so their saturation is unsure, and a real face may go on reacting.", "RPBE": 673.0}, {"member": "Ni(PF3)4", "note": "None up to 923 K in rev-vdW-DF2, r²SCAN+rVV10, optB88-vdW and RPBE."}, {"member": "Ni(acac)2", "note": "No temperature can be given in rev-vdW-DF2, r²SCAN+rVV10, optB88-vdW and RPBE. The precursor's carbon has no sink in the model's main runs, so any that stays shuts the face, and limits the growth by assumption. A lack of deposition by the precursor alone, or a window's upper end, is therefore no sign that it's stable. In the other limit, if its carbon can also become graphite with no barrier, which may be too easy, the precursor alone still stops up to 650 °C in rev-vdW-DF2. Other residues, or fragments that don't reach bare C, can still shut the face, so that is no sign of stability either. Near or below the simulated amounts of O*, DFT's layers rebuild the face or react, so their saturation is unsure, and a real face may go on reacting."}, {"member": "Ni(dmap)2", "note": "No temperature can be given in RPBE. With shared crowding, none. Any metal from the precursor by itself grows at this compound face's rates, though it would soon cover the face, so such growth may be false. The precursor's carbon has no sink in the model's main runs, so any that stays shuts the face, and limits the growth by assumption. A lack of deposition by the precursor alone, or a window's upper end, is therefore no sign that it's stable. In the other limit, if its carbon can also become graphite with no barrier, which may be too easy, the precursor alone still stops up to 650 °C in rev-vdW-DF2. Other residues, or fragments that don't reach bare C, can still shut the face, so that is no sign of stability either. Near or below the simulated amounts of O*, DFT's layers rebuild the face or react, so their saturation is unsure, and a real face may go on reacting.", "rev-vdW-DF2": 823.0, "r²SCAN+rVV10": 898.0, "optB88-vdW": 848.0}, {"member": "Ni(iPr-amd)2", "note": "No temperature can be given in RPBE. With shared crowding, 773 K. Any metal from the precursor by itself grows at this compound face's rates, though it would soon cover the face, so such growth may be false. As the precursor lands, a ligand already lets go of much of its hold on the metal, so its binding includes that, and its first barriers aren't those of the whole molecule. Whether a search finds such a form is partly chance, and can make similar precursors' binding differ by over 2 eV. The precursor's carbon has no sink in the model's main runs, so any that stays shuts the face, and limits the growth by assumption. A lack of deposition by the precursor alone, or a window's upper end, is therefore no sign that it's stable.", "r²SCAN+rVV10": 673.0}, {"member": "Ni(iPr-dad)2", "note": "No temperature can be given in RPBE. With shared crowding, 723 K. Any metal from the precursor by itself grows at this compound face's rates, though it would soon cover the face, so such growth may be false. The precursor's carbon has no sink in the model's main runs, so any that stays shuts the face, and limits the growth by assumption. A lack of deposition by the precursor alone, or a window's upper end, is therefore no sign that it's stable. In the other limit, if its carbon can also become graphite with no barrier, which may be too easy, the precursor alone first goes on depositing at 400 °C in rev-vdW-DF2.", "rev-vdW-DF2": 673.0, "r²SCAN+rVV10": 698.0, "optB88-vdW": 673.0}, {"member": "Ni(tmeda)Cl2", "note": "With shared crowding, 898 K. Any metal from the precursor by itself grows at this compound face's rates, though it would soon cover the face, so such growth may be false. The precursor's carbon has no sink in the model's main runs, so any that stays shuts the face, and limits the growth by assumption. A lack of deposition by the precursor alone, or a window's upper end, is therefore no sign that it's stable. In the other limit, if its carbon can also become graphite with no barrier, which may be too easy, the precursor alone first goes on depositing at 575 °C in rev-vdW-DF2. Each functional takes free Ni(tmeda)Cl2 at its own lowest spin, with 0 unpaired electrons in rev-vdW-DF2, but 2 in r²SCAN+rVV10 and 2 in RPBE. On the face they all began from rev-vdW-DF2's spin, so one that favours another may bind it too weakly, by up to several tenths of an eV. Near or below the simulated amounts of Ni* and Cl*, DFT's layers rebuild the face or react, so their saturation is unsure, and a real face may go on reacting.", "rev-vdW-DF2": 848.0, "r²SCAN+rVV10": 848.0, "optB88-vdW": 848.0, "RPBE": 723.0}, {"member": "NiCl2", "note": "For this halide the functionals may err downhill. rev-vdW-DF2's enthalpy of NiCl2(g) → Ni(s) + Cl2(g) at 25 °C is 0.29 eV, 63% under CCSD(T)'s 0.78 (which uses the metal's measured sublimation), and optB88-vdW's is near it. So their growth, above all by the precursor alone, may be false or begin too cold. Any metal from the precursor by itself grows at this compound face's rates, though it would soon cover the face, so such growth may be false. The model doesn't let it, so any growth there may be false. Near or below the simulated amounts of Ni* and Cl*, DFT's layers rebuild the face or react, so their saturation is unsure, and a real face may go on reacting.", "r²SCAN+rVV10": 923.0, "RPBE": 898.0}, {"member": "NiCp(NO)", "note": "No temperature can be given in r²SCAN+rVV10, optB88-vdW and RPBE. Any metal from the precursor by itself grows at this compound face's rates, though it would soon cover the face, so such growth may be false. The precursor's carbon has no sink in the model's main runs, so any that stays shuts the face, and limits the growth by assumption. A lack of deposition by the precursor alone, or a window's upper end, is therefore no sign that it's stable. In the other limit, if its carbon can also become graphite with no barrier, which may be too easy, the precursor alone still stops up to 650 °C in rev-vdW-DF2. Other residues, or fragments that don't reach bare C, can still shut the face, so that is no sign of stability either. Near or below the simulated amounts of N* and O*, DFT's layers rebuild the face or react, so their saturation is unsure, and a real face may go on reacting.", "rev-vdW-DF2": 923.0}, {"member": "NiCp2", "note": "No temperature can be given in r²SCAN+rVV10 and RPBE. Any metal from the precursor by itself grows at this compound face's rates, though it would soon cover the face, so such growth may be false. The precursor's carbon has no sink in the model's main runs, so any that stays shuts the face, and limits the growth by assumption. A lack of deposition by the precursor alone, or a window's upper end, is therefore no sign that it's stable. In the other limit, if its carbon can also become graphite with no barrier, which may be too easy, the precursor alone first goes on depositing at 625 °C in rev-vdW-DF2.", "rev-vdW-DF2": 923.0, "optB88-vdW": 898.0}]}, {"quantity": "the lowest temperature at which one dose of the precursor by itself leaves a C atom a nm² in broken ligands, in K", "methods_and_checks": ["Our own mean-field simulations of thermal ALD on one face of the film, every 25 °C from 50 to 650 °C, with rate constants from plane-wave DFT: rev-vdW-DF2's structures and vibrations, and each functional's single points. The model has only the film's own surface and buries free carbon only where a quantity says so, so it can miss the decomposition that ends a real window. It assumes that by-products never return, so that an uphill cycle can run, that a dose of Si or B limits itself, and that just one layer of a compound film can react in a cycle, and mixes freely. It also assumes that H and a co-reactant's own species don't crowd the precursor's, though in DFT's layers they do. Many windows rest on that, so a note gives rev-vdW-DF2's value with shared crowding where it differs. Each cycle has its own list of steps, whose choice can change a carbon-bearing precursor's growth hundreds of times, and decide whether there is any. A full layer can jam, since a step's products need their whole size in it, which can give a false lack of growth. Growth can be very sensitive to those sizes: making one residue 7% smaller cut one cycle's a hundredfold, and giving fragments that differ only in H their own sizes, in place of one, moved some onsets by over 200 K, in several functionals alike. Growth counts as the film's where it's near its composition, the precursor doesn't go on depositing with its residues, and no one foreign solid stays favoured, with over one atom a nm² of its foreign elements on the face, through all the doses (in unlimited growth, the precursor's) of the last cycle, or of most of the last ones where they swing. One usually is after some dose, so a real film may be impure. Growth doesn't count as self-limited where a longer dose of the precursor, or of a co-reactant with Al or Zn, was found to raise the deposit steeply, to several layers. All four functionals put every checked deposition from a halide, a carbonyl or RuO4 too far uphill, by about half of its enthalpy's mean size, so a lack of growth, or etching, may be false even where they agree. This model missed our pass mark against published processes (70% of each outcome right, and temperatures within 50 K, better than guessing their median and 75% in order). So did an earlier version, whose cases guided its changes. It ran at its own doses, on flat faces, and is fitted to no case, but wasn't built blind to any. Growth counted, self-limited or not, at any temperature that the paper tried, unless one foreign solid stayed favoured. The figures are rev-vdW-DF2's. Its new cases are too few for a pass. Of 6 processes that grew the metal, it grew it in 3, but all of those are just old cases with one more dose. In 6 that grew an oxide or a nitride, it grew no metal, but nothing else either. For 7 precursors, its temperatures of decomposition were a mean 219 K from the published ones (42% of the absolute temperature; +162 K with its sign), or 120 K (23%; +40 K) if their carbon can become graphite, against 85 K for guessing their median. Many of the published ones are only upper bounds, and one is disputed. On the old cases, which are no test of the changes, it grew the metal in 19 of the 24 that did (RPBE in 4, and rev-vdW-DF2 in 2 if every adsorbate crowds every other), and wrongly in 3 of the 11 that didn't. It was off by 78 K (16%; +58 K) in 18 lowest reported temperatures of growth, against 47 K for guessing, and by 267 K (50%; +255 K) in 8 of decomposition, or 126 K (24%; +37 K) with graphite, against 86 K. Temperatures outside 50 to 650 °C count as those ends, and without graphite 9 of the 15 precursors didn't decompose below 650 °C. Most of the processes that grew the metal burn the ligands of Ru, Rh or Ir, and none confirms the model's growth from a chloride, or of a silicide or an aluminide. The model also missed our pass mark on published processes for Co, Cu, Ni, Pt, W and four nitrides, with no silicide or aluminide among them. They were listed beforehand, but the model was then changed after runs on closely related cycles, and a few weren't calculated. In rev-vdW-DF2 it grew the metal in 13 of 15 that did (7 if every adsorbate crowds every other, and 4 in RPBE), though two of those were only a Cu precursor's own decomposition. The count stayed at 13 until more of nitrogen's steps were added, which made it 14, but that came after these results had been seen, so the gain is no test. It grew the metal in just 2 of 12 more that had been set aside as poorer tests. It grew a conducting nitride in 2 of 10 that did, and only from 450 °C. Of 28 that gave an oxide, another nitride or nothing, it wrongly grew the conductor in 11 (4 with that crowding), and nothing in 14. With O₂ or O₃ as the only co-reactant, all 12 processes of Co, Cu, Ni and W really gave oxides, but it gave the metal in 7. It was off by a mean 122 K (23% of the absolute temperature; +89 K with its sign) in 11 lowest reported temperatures of growth, most of all on the nitrides, against 79 K for guessing their median. In 11 temperatures of decomposition, many only bounds and none on Cu or Ni, it was off by 264 K (51%; +264 K), or 135 K (26%; +84 K) with graphite, against 66 K. Those figures count as 650 °C the 2 that didn't grow below that, and the 7 that didn't decompose (1 with graphite)."], "members": [{"member": "Ni(CH2CHCH2)2", "note": "Perhaps lower in rev-vdW-DF2, r²SCAN+rVV10, optB88-vdW and RPBE. Any metal from the precursor by itself grows at this compound face's rates, though it would soon cover the face, so such growth may be false. The precursor's carbon has no sink in the model's main runs, so any that stays shuts the face, and limits the growth by assumption. A lack of deposition by the precursor alone, or a window's upper end, is therefore no sign that it's stable. Near or below the simulated amounts of Ni*, DFT's layers rebuild the face or react, so their saturation is unsure, and a real face may go on reacting.", "rev-vdW-DF2": 323.0, "r²SCAN+rVV10": 323.0, "optB88-vdW": 323.0, "RPBE": 323.0}, {"member": "Ni(CH2CHCH2)Cp", "note": "Perhaps lower in rev-vdW-DF2, r²SCAN+rVV10, optB88-vdW and RPBE. Any metal from the precursor by itself grows at this compound face's rates, though it would soon cover the face, so such growth may be false. The precursor's carbon has no sink in the model's main runs, so any that stays shuts the face, and limits the growth by assumption. A lack of deposition by the precursor alone, or a window's upper end, is therefore no sign that it's stable. In the other limit, if its carbon can also become graphite with no barrier, which may be too easy, the precursor alone first goes on depositing at 550 °C in rev-vdW-DF2.", "rev-vdW-DF2": 323.0, "r²SCAN+rVV10": 323.0, "optB88-vdW": 323.0, "RPBE": 323.0}, {"member": "Ni(CO)4", "note": "None up to 923 K in rev-vdW-DF2, r²SCAN+rVV10, optB88-vdW and RPBE. Any metal from the precursor by itself grows at this compound face's rates, though it would soon cover the face, so such growth may be false. That run has only the shared steps, and may crowd the precursor's own O, N or Si differently, so either result may be false. The precursor's carbon has no sink in the model's main runs, so any that stays shuts the face, and limits the growth by assumption. A lack of deposition by the precursor alone, or a window's upper end, is therefore no sign that it's stable."}, {"member": "Ni(EtCp)2", "note": "None up to 923 K in RPBE. Perhaps lower in rev-vdW-DF2, r²SCAN+rVV10 and optB88-vdW. Any metal from the precursor by itself grows at this compound face's rates, though it would soon cover the face, so such growth may be false. The precursor's carbon has no sink in the model's main runs, so any that stays shuts the face, and limits the growth by assumption. A lack of deposition by the precursor alone, or a window's upper end, is therefore no sign that it's stable. Near or below the simulated amounts of Ni*, DFT's layers rebuild the face or react, so their saturation is unsure, and a real face may go on reacting.", "rev-vdW-DF2": 323.0, "r²SCAN+rVV10": 323.0, "optB88-vdW": 323.0}, {"member": "Ni(Me-amd)2", "note": "Perhaps lower in rev-vdW-DF2, r²SCAN+rVV10, optB88-vdW and RPBE. Any metal from the precursor by itself grows at this compound face's rates, though it would soon cover the face, so such growth may be false. As the precursor lands, a ligand already lets go of much of its hold on the metal, so its binding includes that, and its first barriers aren't those of the whole molecule. Whether a search finds such a form is partly chance, and can make similar precursors' binding differ by over 2 eV. The precursor's carbon has no sink in the model's main runs, so any that stays shuts the face, and limits the growth by assumption. A lack of deposition by the precursor alone, or a window's upper end, is therefore no sign that it's stable. In the other limit, if its carbon can also become graphite with no barrier, which may be too easy, the precursor alone first goes on depositing at 325 °C in rev-vdW-DF2. Near or below the simulated amounts of Ni*, DFT's layers rebuild the face or react, so their saturation is unsure, and a real face may go on reacting.", "rev-vdW-DF2": 323.0, "r²SCAN+rVV10": 323.0, "optB88-vdW": 323.0, "RPBE": 323.0}, {"member": "Ni(acac)2", "note": "None up to 923 K in RPBE. Perhaps lower in rev-vdW-DF2, r²SCAN+rVV10 and optB88-vdW. The precursor's carbon has no sink in the model's main runs, so any that stays shuts the face, and limits the growth by assumption. A lack of deposition by the precursor alone, or a window's upper end, is therefore no sign that it's stable. In the other limit, if its carbon can also become graphite with no barrier, which may be too easy, the precursor alone still stops up to 650 °C in rev-vdW-DF2. Other residues, or fragments that don't reach bare C, can still shut the face, so that is no sign of stability either. Near or below the simulated amounts of O*, DFT's layers rebuild the face or react, so their saturation is unsure, and a real face may go on reacting.", "rev-vdW-DF2": 323.0, "r²SCAN+rVV10": 323.0, "optB88-vdW": 323.0}, {"member": "Ni(dmap)2", "note": "None up to 923 K in RPBE. Perhaps lower in rev-vdW-DF2, r²SCAN+rVV10 and optB88-vdW. Any metal from the precursor by itself grows at this compound face's rates, though it would soon cover the face, so such growth may be false. The precursor's carbon has no sink in the model's main runs, so any that stays shuts the face, and limits the growth by assumption. A lack of deposition by the precursor alone, or a window's upper end, is therefore no sign that it's stable. In the other limit, if its carbon can also become graphite with no barrier, which may be too easy, the precursor alone still stops up to 650 °C in rev-vdW-DF2. Other residues, or fragments that don't reach bare C, can still shut the face, so that is no sign of stability either. Near or below the simulated amounts of O*, DFT's layers rebuild the face or react, so their saturation is unsure, and a real face may go on reacting.", "rev-vdW-DF2": 323.0, "r²SCAN+rVV10": 323.0, "optB88-vdW": 323.0}, {"member": "Ni(iPr-amd)2", "note": "None up to 923 K in RPBE. Any metal from the precursor by itself grows at this compound face's rates, though it would soon cover the face, so such growth may be false. As the precursor lands, a ligand already lets go of much of its hold on the metal, so its binding includes that, and its first barriers aren't those of the whole molecule. Whether a search finds such a form is partly chance, and can make similar precursors' binding differ by over 2 eV. The precursor's carbon has no sink in the model's main runs, so any that stays shuts the face, and limits the growth by assumption. A lack of deposition by the precursor alone, or a window's upper end, is therefore no sign that it's stable."}, {"member": "Ni(iPr-dad)2", "note": "None up to 923 K in RPBE. Any metal from the precursor by itself grows at this compound face's rates, though it would soon cover the face, so such growth may be false. The precursor's carbon has no sink in the model's main runs, so any that stays shuts the face, and limits the growth by assumption. A lack of deposition by the precursor alone, or a window's upper end, is therefore no sign that it's stable. In the other limit, if its carbon can also become graphite with no barrier, which may be too easy, the precursor alone first goes on depositing at 400 °C in rev-vdW-DF2.", "rev-vdW-DF2": 373.0, "r²SCAN+rVV10": 373.0, "optB88-vdW": 398.0}, {"member": "Ni(tmeda)Cl2", "note": "None up to 923 K in rev-vdW-DF2, r²SCAN+rVV10 and optB88-vdW. Any metal from the precursor by itself grows at this compound face's rates, though it would soon cover the face, so such growth may be false. The precursor's carbon has no sink in the model's main runs, so any that stays shuts the face, and limits the growth by assumption. A lack of deposition by the precursor alone, or a window's upper end, is therefore no sign that it's stable. In the other limit, if its carbon can also become graphite with no barrier, which may be too easy, the precursor alone first goes on depositing at 575 °C in rev-vdW-DF2. Each functional takes free Ni(tmeda)Cl2 at its own lowest spin, with 0 unpaired electrons in rev-vdW-DF2, but 2 in r²SCAN+rVV10 and 2 in RPBE. On the face they all began from rev-vdW-DF2's spin, so one that favours another may bind it too weakly, by up to several tenths of an eV. Near or below the simulated amounts of Ni* and Cl*, DFT's layers rebuild the face or react, so their saturation is unsure, and a real face may go on reacting.", "RPBE": 923.0}, {"member": "NiCp(NO)", "note": "Perhaps lower in rev-vdW-DF2, r²SCAN+rVV10 and optB88-vdW. With shared crowding, 498 K. Any metal from the precursor by itself grows at this compound face's rates, though it would soon cover the face, so such growth may be false. The precursor's carbon has no sink in the model's main runs, so any that stays shuts the face, and limits the growth by assumption. A lack of deposition by the precursor alone, or a window's upper end, is therefore no sign that it's stable. In the other limit, if its carbon can also become graphite with no barrier, which may be too easy, the precursor alone still stops up to 650 °C in rev-vdW-DF2. Other residues, or fragments that don't reach bare C, can still shut the face, so that is no sign of stability either. Near or below the simulated amounts of N* and O*, DFT's layers rebuild the face or react, so their saturation is unsure, and a real face may go on reacting.", "rev-vdW-DF2": 323.0, "r²SCAN+rVV10": 323.0, "optB88-vdW": 323.0}, {"member": "NiCp2", "note": "None up to 923 K in RPBE. Perhaps lower in rev-vdW-DF2 and optB88-vdW. Any metal from the precursor by itself grows at this compound face's rates, though it would soon cover the face, so such growth may be false. The precursor's carbon has no sink in the model's main runs, so any that stays shuts the face, and limits the growth by assumption. A lack of deposition by the precursor alone, or a window's upper end, is therefore no sign that it's stable. In the other limit, if its carbon can also become graphite with no barrier, which may be too easy, the precursor alone first goes on depositing at 625 °C in rev-vdW-DF2.", "rev-vdW-DF2": 323.0, "r²SCAN+rVV10": 348.0, "optB88-vdW": 323.0}]}, {"quantity": "the lowest temperature at which the precursor by itself goes on depositing if its carbon can also become graphite with no barrier, in K", "methods_and_checks": ["Our own mean-field simulations of thermal ALD on one face of the film, every 25 °C from 50 to 650 °C, with rate constants from plane-wave DFT: rev-vdW-DF2's structures and vibrations, and each functional's single points. The model has only the film's own surface and buries free carbon only where a quantity says so, so it can miss the decomposition that ends a real window. It assumes that by-products never return, so that an uphill cycle can run, that a dose of Si or B limits itself, and that just one layer of a compound film can react in a cycle, and mixes freely. It also assumes that H and a co-reactant's own species don't crowd the precursor's, though in DFT's layers they do. Many windows rest on that, so a note gives rev-vdW-DF2's value with shared crowding where it differs. Each cycle has its own list of steps, whose choice can change a carbon-bearing precursor's growth hundreds of times, and decide whether there is any. A full layer can jam, since a step's products need their whole size in it, which can give a false lack of growth. Growth can be very sensitive to those sizes: making one residue 7% smaller cut one cycle's a hundredfold, and giving fragments that differ only in H their own sizes, in place of one, moved some onsets by over 200 K, in several functionals alike. Growth counts as the film's where it's near its composition, the precursor doesn't go on depositing with its residues, and no one foreign solid stays favoured, with over one atom a nm² of its foreign elements on the face, through all the doses (in unlimited growth, the precursor's) of the last cycle, or of most of the last ones where they swing. One usually is after some dose, so a real film may be impure. Growth doesn't count as self-limited where a longer dose of the precursor, or of a co-reactant with Al or Zn, was found to raise the deposit steeply, to several layers. All four functionals put every checked deposition from a halide, a carbonyl or RuO4 too far uphill, by about half of its enthalpy's mean size, so a lack of growth, or etching, may be false even where they agree. This model missed our pass mark against published processes (70% of each outcome right, and temperatures within 50 K, better than guessing their median and 75% in order). So did an earlier version, whose cases guided its changes. It ran at its own doses, on flat faces, and is fitted to no case, but wasn't built blind to any. Growth counted, self-limited or not, at any temperature that the paper tried, unless one foreign solid stayed favoured. The figures are rev-vdW-DF2's. Its new cases are too few for a pass. Of 6 processes that grew the metal, it grew it in 3, but all of those are just old cases with one more dose. In 6 that grew an oxide or a nitride, it grew no metal, but nothing else either. For 7 precursors, its temperatures of decomposition were a mean 219 K from the published ones (42% of the absolute temperature; +162 K with its sign), or 120 K (23%; +40 K) if their carbon can become graphite, against 85 K for guessing their median. Many of the published ones are only upper bounds, and one is disputed. On the old cases, which are no test of the changes, it grew the metal in 19 of the 24 that did (RPBE in 4, and rev-vdW-DF2 in 2 if every adsorbate crowds every other), and wrongly in 3 of the 11 that didn't. It was off by 78 K (16%; +58 K) in 18 lowest reported temperatures of growth, against 47 K for guessing, and by 267 K (50%; +255 K) in 8 of decomposition, or 126 K (24%; +37 K) with graphite, against 86 K. Temperatures outside 50 to 650 °C count as those ends, and without graphite 9 of the 15 precursors didn't decompose below 650 °C. Most of the processes that grew the metal burn the ligands of Ru, Rh or Ir, and none confirms the model's growth from a chloride, or of a silicide or an aluminide. The model also missed our pass mark on published processes for Co, Cu, Ni, Pt, W and four nitrides, with no silicide or aluminide among them. They were listed beforehand, but the model was then changed after runs on closely related cycles, and a few weren't calculated. In rev-vdW-DF2 it grew the metal in 13 of 15 that did (7 if every adsorbate crowds every other, and 4 in RPBE), though two of those were only a Cu precursor's own decomposition. The count stayed at 13 until more of nitrogen's steps were added, which made it 14, but that came after these results had been seen, so the gain is no test. It grew the metal in just 2 of 12 more that had been set aside as poorer tests. It grew a conducting nitride in 2 of 10 that did, and only from 450 °C. Of 28 that gave an oxide, another nitride or nothing, it wrongly grew the conductor in 11 (4 with that crowding), and nothing in 14. With O₂ or O₃ as the only co-reactant, all 12 processes of Co, Cu, Ni and W really gave oxides, but it gave the metal in 7. It was off by a mean 122 K (23% of the absolute temperature; +89 K with its sign) in 11 lowest reported temperatures of growth, most of all on the nitrides, against 79 K for guessing their median. In 11 temperatures of decomposition, many only bounds and none on Cu or Ni, it was off by 264 K (51%; +264 K), or 135 K (26%; +84 K) with graphite, against 66 K. Those figures count as 650 °C the 2 that didn't grow below that, and the 7 that didn't decompose (1 with graphite)."], "members": [{"member": "Ni(CH2CHCH2)2", "note": "Any metal from the precursor by itself grows at this compound face's rates, though it would soon cover the face, so such growth may be false. The precursor's carbon has no sink in the model's main runs, so any that stays shuts the face, and limits the growth by assumption. A lack of deposition by the precursor alone, or a window's upper end, is therefore no sign that it's stable. Near or below the simulated amounts of Ni*, DFT's layers rebuild the face or react, so their saturation is unsure, and a real face may go on reacting.", "RPBE": 498.0}, {"member": "Ni(CH2CHCH2)Cp", "note": "No temperature can be given in RPBE. Any metal from the precursor by itself grows at this compound face's rates, though it would soon cover the face, so such growth may be false. The precursor's carbon has no sink in the model's main runs, so any that stays shuts the face, and limits the growth by assumption. A lack of deposition by the precursor alone, or a window's upper end, is therefore no sign that it's stable. In the other limit, if its carbon can also become graphite with no barrier, which may be too easy, the precursor alone first goes on depositing at 550 °C in rev-vdW-DF2.", "rev-vdW-DF2": 823.0, "r²SCAN+rVV10": 873.0, "optB88-vdW": 848.0}, {"member": "Ni(CO)4", "note": "No temperature can be given in RPBE. With shared crowding, none. Any metal from the precursor by itself grows at this compound face's rates, though it would soon cover the face, so such growth may be false. That run has only the shared steps, and may crowd the precursor's own O, N or Si differently, so either result may be false. The precursor's carbon has no sink in the model's main runs, so any that stays shuts the face, and limits the growth by assumption. A lack of deposition by the precursor alone, or a window's upper end, is therefore no sign that it's stable.", "optB88-vdW": 498.0}, {"member": "Ni(EtCp)2", "note": "No temperature can be given in RPBE. With shared crowding, none. Any metal from the precursor by itself grows at this compound face's rates, though it would soon cover the face, so such growth may be false. The precursor's carbon has no sink in the model's main runs, so any that stays shuts the face, and limits the growth by assumption. A lack of deposition by the precursor alone, or a window's upper end, is therefore no sign that it's stable. Near or below the simulated amounts of Ni*, DFT's layers rebuild the face or react, so their saturation is unsure, and a real face may go on reacting.", "optB88-vdW": 398.0}, {"member": "Ni(Me-amd)2", "note": "With shared crowding, 748 K. Any metal from the precursor by itself grows at this compound face's rates, though it would soon cover the face, so such growth may be false. As the precursor lands, a ligand already lets go of much of its hold on the metal, so its binding includes that, and its first barriers aren't those of the whole molecule. Whether a search finds such a form is partly chance, and can make similar precursors' binding differ by over 2 eV. The precursor's carbon has no sink in the model's main runs, so any that stays shuts the face, and limits the growth by assumption. A lack of deposition by the precursor alone, or a window's upper end, is therefore no sign that it's stable. In the other limit, if its carbon can also become graphite with no barrier, which may be too easy, the precursor alone first goes on depositing at 325 °C in rev-vdW-DF2. Near or below the simulated amounts of Ni*, DFT's layers rebuild the face or react, so their saturation is unsure, and a real face may go on reacting.", "RPBE": 673.0}, {"member": "Ni(acac)2", "note": "No temperature can be given in rev-vdW-DF2, r²SCAN+rVV10, optB88-vdW and RPBE. The precursor's carbon has no sink in the model's main runs, so any that stays shuts the face, and limits the growth by assumption. A lack of deposition by the precursor alone, or a window's upper end, is therefore no sign that it's stable. In the other limit, if its carbon can also become graphite with no barrier, which may be too easy, the precursor alone still stops up to 650 °C in rev-vdW-DF2. Other residues, or fragments that don't reach bare C, can still shut the face, so that is no sign of stability either. Near or below the simulated amounts of O*, DFT's layers rebuild the face or react, so their saturation is unsure, and a real face may go on reacting."}, {"member": "Ni(dmap)2", "note": "No temperature can be given in rev-vdW-DF2, r²SCAN+rVV10, optB88-vdW and RPBE. Any metal from the precursor by itself grows at this compound face's rates, though it would soon cover the face, so such growth may be false. The precursor's carbon has no sink in the model's main runs, so any that stays shuts the face, and limits the growth by assumption. A lack of deposition by the precursor alone, or a window's upper end, is therefore no sign that it's stable. In the other limit, if its carbon can also become graphite with no barrier, which may be too easy, the precursor alone still stops up to 650 °C in rev-vdW-DF2. Other residues, or fragments that don't reach bare C, can still shut the face, so that is no sign of stability either. Near or below the simulated amounts of O*, DFT's layers rebuild the face or react, so their saturation is unsure, and a real face may go on reacting."}, {"member": "Ni(iPr-amd)2", "note": "No temperature can be given in RPBE. With shared crowding, none. Any metal from the precursor by itself grows at this compound face's rates, though it would soon cover the face, so such growth may be false. As the precursor lands, a ligand already lets go of much of its hold on the metal, so its binding includes that, and its first barriers aren't those of the whole molecule. Whether a search finds such a form is partly chance, and can make similar precursors' binding differ by over 2 eV. The precursor's carbon has no sink in the model's main runs, so any that stays shuts the face, and limits the growth by assumption. A lack of deposition by the precursor alone, or a window's upper end, is therefore no sign that it's stable.", "r²SCAN+rVV10": 673.0}, {"member": "Ni(iPr-dad)2", "note": "No temperature can be given in RPBE. With shared crowding, none. Any metal from the precursor by itself grows at this compound face's rates, though it would soon cover the face, so such growth may be false. The precursor's carbon has no sink in the model's main runs, so any that stays shuts the face, and limits the growth by assumption. A lack of deposition by the precursor alone, or a window's upper end, is therefore no sign that it's stable. In the other limit, if its carbon can also become graphite with no barrier, which may be too easy, the precursor alone first goes on depositing at 400 °C in rev-vdW-DF2.", "rev-vdW-DF2": 673.0, "r²SCAN+rVV10": 698.0}, {"member": "Ni(tmeda)Cl2", "note": "With shared crowding, 898 K. Any metal from the precursor by itself grows at this compound face's rates, though it would soon cover the face, so such growth may be false. The precursor's carbon has no sink in the model's main runs, so any that stays shuts the face, and limits the growth by assumption. A lack of deposition by the precursor alone, or a window's upper end, is therefore no sign that it's stable. In the other limit, if its carbon can also become graphite with no barrier, which may be too easy, the precursor alone first goes on depositing at 575 °C in rev-vdW-DF2. Each functional takes free Ni(tmeda)Cl2 at its own lowest spin, with 0 unpaired electrons in rev-vdW-DF2, but 2 in r²SCAN+rVV10 and 2 in RPBE. On the face they all began from rev-vdW-DF2's spin, so one that favours another may bind it too weakly, by up to several tenths of an eV. Near or below the simulated amounts of Ni* and Cl*, DFT's layers rebuild the face or react, so their saturation is unsure, and a real face may go on reacting.", "rev-vdW-DF2": 848.0, "r²SCAN+rVV10": 848.0, "optB88-vdW": 848.0, "RPBE": 723.0}, {"member": "NiCp(NO)", "note": "No temperature can be given in rev-vdW-DF2, optB88-vdW and RPBE. With shared crowding, 898 K. Any metal from the precursor by itself grows at this compound face's rates, though it would soon cover the face, so such growth may be false. The precursor's carbon has no sink in the model's main runs, so any that stays shuts the face, and limits the growth by assumption. A lack of deposition by the precursor alone, or a window's upper end, is therefore no sign that it's stable. In the other limit, if its carbon can also become graphite with no barrier, which may be too easy, the precursor alone still stops up to 650 °C in rev-vdW-DF2. Other residues, or fragments that don't reach bare C, can still shut the face, so that is no sign of stability either. Near or below the simulated amounts of N* and O*, DFT's layers rebuild the face or react, so their saturation is unsure, and a real face may go on reacting.", "r²SCAN+rVV10": 923.0}, {"member": "NiCp2", "note": "No temperature can be given in r²SCAN+rVV10 and RPBE. With shared crowding, none. Any metal from the precursor by itself grows at this compound face's rates, though it would soon cover the face, so such growth may be false. The precursor's carbon has no sink in the model's main runs, so any that stays shuts the face, and limits the growth by assumption. A lack of deposition by the precursor alone, or a window's upper end, is therefore no sign that it's stable. In the other limit, if its carbon can also become graphite with no barrier, which may be too easy, the precursor alone first goes on depositing at 625 °C in rev-vdW-DF2.", "rev-vdW-DF2": 898.0, "optB88-vdW": 898.0}]}, {"quantity": "the width of the film's window of self-limited growth up to 400 °C, in K (25 for each temperature in it)", "methods_and_checks": ["Our own mean-field simulations of thermal ALD on one face of the film, every 25 °C from 50 to 650 °C, with rate constants from plane-wave DFT: rev-vdW-DF2's structures and vibrations, and each functional's single points. The model has only the film's own surface and buries free carbon only where a quantity says so, so it can miss the decomposition that ends a real window. It assumes that by-products never return, so that an uphill cycle can run, that a dose of Si or B limits itself, and that just one layer of a compound film can react in a cycle, and mixes freely. It also assumes that H and a co-reactant's own species don't crowd the precursor's, though in DFT's layers they do. Many windows rest on that, so a note gives rev-vdW-DF2's value with shared crowding where it differs. Each cycle has its own list of steps, whose choice can change a carbon-bearing precursor's growth hundreds of times, and decide whether there is any. A full layer can jam, since a step's products need their whole size in it, which can give a false lack of growth. Growth can be very sensitive to those sizes: making one residue 7% smaller cut one cycle's a hundredfold, and giving fragments that differ only in H their own sizes, in place of one, moved some onsets by over 200 K, in several functionals alike. Growth counts as the film's where it's near its composition, the precursor doesn't go on depositing with its residues, and no one foreign solid stays favoured, with over one atom a nm² of its foreign elements on the face, through all the doses (in unlimited growth, the precursor's) of the last cycle, or of most of the last ones where they swing. One usually is after some dose, so a real film may be impure. Growth doesn't count as self-limited where a longer dose of the precursor, or of a co-reactant with Al or Zn, was found to raise the deposit steeply, to several layers. All four functionals put every checked deposition from a halide, a carbonyl or RuO4 too far uphill, by about half of its enthalpy's mean size, so a lack of growth, or etching, may be false even where they agree. This model missed our pass mark against published processes (70% of each outcome right, and temperatures within 50 K, better than guessing their median and 75% in order). So did an earlier version, whose cases guided its changes. It ran at its own doses, on flat faces, and is fitted to no case, but wasn't built blind to any. Growth counted, self-limited or not, at any temperature that the paper tried, unless one foreign solid stayed favoured. The figures are rev-vdW-DF2's. Its new cases are too few for a pass. Of 6 processes that grew the metal, it grew it in 3, but all of those are just old cases with one more dose. In 6 that grew an oxide or a nitride, it grew no metal, but nothing else either. For 7 precursors, its temperatures of decomposition were a mean 219 K from the published ones (42% of the absolute temperature; +162 K with its sign), or 120 K (23%; +40 K) if their carbon can become graphite, against 85 K for guessing their median. Many of the published ones are only upper bounds, and one is disputed. On the old cases, which are no test of the changes, it grew the metal in 19 of the 24 that did (RPBE in 4, and rev-vdW-DF2 in 2 if every adsorbate crowds every other), and wrongly in 3 of the 11 that didn't. It was off by 78 K (16%; +58 K) in 18 lowest reported temperatures of growth, against 47 K for guessing, and by 267 K (50%; +255 K) in 8 of decomposition, or 126 K (24%; +37 K) with graphite, against 86 K. Temperatures outside 50 to 650 °C count as those ends, and without graphite 9 of the 15 precursors didn't decompose below 650 °C. Most of the processes that grew the metal burn the ligands of Ru, Rh or Ir, and none confirms the model's growth from a chloride, or of a silicide or an aluminide. The model also missed our pass mark on published processes for Co, Cu, Ni, Pt, W and four nitrides, with no silicide or aluminide among them. They were listed beforehand, but the model was then changed after runs on closely related cycles, and a few weren't calculated. In rev-vdW-DF2 it grew the metal in 13 of 15 that did (7 if every adsorbate crowds every other, and 4 in RPBE), though two of those were only a Cu precursor's own decomposition. The count stayed at 13 until more of nitrogen's steps were added, which made it 14, but that came after these results had been seen, so the gain is no test. It grew the metal in just 2 of 12 more that had been set aside as poorer tests. It grew a conducting nitride in 2 of 10 that did, and only from 450 °C. Of 28 that gave an oxide, another nitride or nothing, it wrongly grew the conductor in 11 (4 with that crowding), and nothing in 14. With O₂ or O₃ as the only co-reactant, all 12 processes of Co, Cu, Ni and W really gave oxides, but it gave the metal in 7. It was off by a mean 122 K (23% of the absolute temperature; +89 K with its sign) in 11 lowest reported temperatures of growth, most of all on the nitrides, against 79 K for guessing their median. In 11 temperatures of decomposition, many only bounds and none on Cu or Ni, it was off by 264 K (51%; +264 K), or 135 K (26%; +84 K) with graphite, against 66 K. Those figures count as 650 °C the 2 that didn't grow below that, and the 7 that didn't decompose (1 with graphite)."], "members": [{"member": "Ni(CH2CHCH2)2", "note": "With shared crowding, 75 K. Any metal from the precursor by itself grows at this compound face's rates, though it would soon cover the face, so such growth may be false. The precursor's carbon has no sink in the model's main runs, so any that stays shuts the face, and limits the growth by assumption. A lack of deposition by the precursor alone, or a window's upper end, is therefore no sign that it's stable. A functional was run so long at one temperature at most, so growth may start late at others too. At 200 °C in r²SCAN+rVV10 the cycles don't settle, but swing, and their mean is given. Such swings need the model's uniform layer, and may not be real. Near or below the simulated amounts of Ni*, DFT's layers rebuild the face or react, so their saturation is unsure, and a real face may go on reacting.", "rev-vdW-DF2": 50.0, "optB88-vdW": 25.0, "RPBE": 0.0}, {"member": "Ni(CH2CHCH2)Cp", "note": "With shared crowding, 0 K. The model keeps such atoms on top, for another dose to remove, so a real film may be less pure, or that solid. Any metal from the precursor by itself grows at this compound face's rates, though it would soon cover the face, so such growth may be false. The precursor's carbon has no sink in the model's main runs, so any that stays shuts the face, and limits the growth by assumption. A lack of deposition by the precursor alone, or a window's upper end, is therefore no sign that it's stable. In the other limit, if its carbon can also become graphite with no barrier, which may be too easy, the precursor alone first goes on depositing at 550 °C in rev-vdW-DF2. At 125 °C in rev-vdW-DF2 the cycles don't settle, but swing, and their mean is given. Such swings need the model's uniform layer, and may not be real.", "optB88-vdW": 175.0, "RPBE": 0.0}, {"member": "Ni(CO)4", "note": "With shared crowding, 0 K. Any metal from the precursor by itself grows at this compound face's rates, though it would soon cover the face, so such growth may be false. That run has only the shared steps, and may crowd the precursor's own O, N or Si differently, so either result may be false. The precursor's carbon has no sink in the model's main runs, so any that stays shuts the face, and limits the growth by assumption. A lack of deposition by the precursor alone, or a window's upper end, is therefore no sign that it's stable.", "rev-vdW-DF2": 25.0, "optB88-vdW": 25.0, "RPBE": 0.0}, {"member": "Ni(EtCp)2", "note": "With shared crowding, 0 K. Any metal from the precursor by itself grows at this compound face's rates, though it would soon cover the face, so such growth may be false. The precursor's carbon has no sink in the model's main runs, so any that stays shuts the face, and limits the growth by assumption. A lack of deposition by the precursor alone, or a window's upper end, is therefore no sign that it's stable. Growth counts as self-limited at 500 to 550 °C in r²SCAN+rVV10, though it's unlimited at a lower temperature. Only thresholds tell the two apart, so it may still rise in step with the dose. Near or below the simulated amounts of Ni*, DFT's layers rebuild the face or react, so their saturation is unsure, and a real face may go on reacting.", "rev-vdW-DF2": 50.0, "optB88-vdW": 25.0, "RPBE": 0.0}, {"member": "Ni(Me-amd)2", "note": "With shared crowding, 25 K. Any metal from the precursor by itself grows at this compound face's rates, though it would soon cover the face, so such growth may be false. As the precursor lands, a ligand already lets go of much of its hold on the metal, so its binding includes that, and its first barriers aren't those of the whole molecule. Whether a search finds such a form is partly chance, and can make similar precursors' binding differ by over 2 eV. The precursor's carbon has no sink in the model's main runs, so any that stays shuts the face, and limits the growth by assumption. A lack of deposition by the precursor alone, or a window's upper end, is therefore no sign that it's stable. In the other limit, if its carbon can also become graphite with no barrier, which may be too easy, the precursor alone first goes on depositing at 325 °C in rev-vdW-DF2. Near or below the simulated amounts of Ni*, DFT's layers rebuild the face or react, so their saturation is unsure, and a real face may go on reacting.", "rev-vdW-DF2": 0.0, "optB88-vdW": 0.0, "RPBE": 0.0}, {"member": "Ni(PF3)4", "rev-vdW-DF2": 0.0, "optB88-vdW": 0.0, "RPBE": 0.0}, {"member": "Ni(acac)2", "note": "The precursor's carbon has no sink in the model's main runs, so any that stays shuts the face, and limits the growth by assumption. A lack of deposition by the precursor alone, or a window's upper end, is therefore no sign that it's stable. In the other limit, if its carbon can also become graphite with no barrier, which may be too easy, the precursor alone still stops up to 650 °C in rev-vdW-DF2. Other residues, or fragments that don't reach bare C, can still shut the face, so that is no sign of stability either. Near or below the simulated amounts of O*, DFT's layers rebuild the face or react, so their saturation is unsure, and a real face may go on reacting.", "rev-vdW-DF2": 0.0, "optB88-vdW": 0.0, "RPBE": 0.0}, {"member": "Ni(dmap)2", "note": "Any metal from the precursor by itself grows at this compound face's rates, though it would soon cover the face, so such growth may be false. The precursor's carbon has no sink in the model's main runs, so any that stays shuts the face, and limits the growth by assumption. A lack of deposition by the precursor alone, or a window's upper end, is therefore no sign that it's stable. In the other limit, if its carbon can also become graphite with no barrier, which may be too easy, the precursor alone still stops up to 650 °C in rev-vdW-DF2. Other residues, or fragments that don't reach bare C, can still shut the face, so that is no sign of stability either. Near or below the simulated amounts of O*, DFT's layers rebuild the face or react, so their saturation is unsure, and a real face may go on reacting.", "rev-vdW-DF2": 0.0, "optB88-vdW": 0.0, "RPBE": 0.0}, {"member": "Ni(iPr-amd)2", "note": "Any metal from the precursor by itself grows at this compound face's rates, though it would soon cover the face, so such growth may be false. As the precursor lands, a ligand already lets go of much of its hold on the metal, so its binding includes that, and its first barriers aren't those of the whole molecule. Whether a search finds such a form is partly chance, and can make similar precursors' binding differ by over 2 eV. The precursor's carbon has no sink in the model's main runs, so any that stays shuts the face, and limits the growth by assumption. A lack of deposition by the precursor alone, or a window's upper end, is therefore no sign that it's stable.", "rev-vdW-DF2": 0.0, "optB88-vdW": 0.0, "RPBE": 0.0}, {"member": "Ni(iPr-dad)2", "note": "Any metal from the precursor by itself grows at this compound face's rates, though it would soon cover the face, so such growth may be false. The precursor's carbon has no sink in the model's main runs, so any that stays shuts the face, and limits the growth by assumption. A lack of deposition by the precursor alone, or a window's upper end, is therefore no sign that it's stable. In the other limit, if its carbon can also become graphite with no barrier, which may be too easy, the precursor alone first goes on depositing at 400 °C in rev-vdW-DF2.", "rev-vdW-DF2": 0.0, "optB88-vdW": 0.0, "RPBE": 0.0}, {"member": "Ni(tmeda)Cl2", "note": "With shared crowding, 175 K. Any metal from the precursor by itself grows at this compound face's rates, though it would soon cover the face, so such growth may be false. The precursor's carbon has no sink in the model's main runs, so any that stays shuts the face, and limits the growth by assumption. A lack of deposition by the precursor alone, or a window's upper end, is therefore no sign that it's stable. In the other limit, if its carbon can also become graphite with no barrier, which may be too easy, the precursor alone first goes on depositing at 575 °C in rev-vdW-DF2. Each functional takes free Ni(tmeda)Cl2 at its own lowest spin, with 0 unpaired electrons in rev-vdW-DF2, but 2 in r²SCAN+rVV10 and 2 in RPBE. On the face they all began from rev-vdW-DF2's spin, so one that favours another may bind it too weakly, by up to several tenths of an eV. Near or below the simulated amounts of Ni* and Cl*, DFT's layers rebuild the face or react, so their saturation is unsure, and a real face may go on reacting.", "optB88-vdW": 250.0, "RPBE": 0.0}, {"member": "NiCl2", "note": "With shared crowding, 75 K. For this halide the functionals may err downhill. rev-vdW-DF2's enthalpy of NiCl2(g) → Ni(s) + Cl2(g) at 25 °C is 0.29 eV, 63% under CCSD(T)'s 0.78 (which uses the metal's measured sublimation), and optB88-vdW's is near it. So their growth, above all by the precursor alone, may be false or begin too cold. Any metal from the precursor by itself grows at this compound face's rates, though it would soon cover the face, so such growth may be false. The model doesn't let it, so any growth there may be false. Near or below the simulated amounts of Ni* and Cl*, DFT's layers rebuild the face or react, so their saturation is unsure, and a real face may go on reacting.", "RPBE": 0.0}, {"member": "NiCp(NO)", "note": "Any metal from the precursor by itself grows at this compound face's rates, though it would soon cover the face, so such growth may be false. The precursor's carbon has no sink in the model's main runs, so any that stays shuts the face, and limits the growth by assumption. A lack of deposition by the precursor alone, or a window's upper end, is therefore no sign that it's stable. In the other limit, if its carbon can also become graphite with no barrier, which may be too easy, the precursor alone still stops up to 650 °C in rev-vdW-DF2. Other residues, or fragments that don't reach bare C, can still shut the face, so that is no sign of stability either. Near or below the simulated amounts of N* and O*, DFT's layers rebuild the face or react, so their saturation is unsure, and a real face may go on reacting.", "rev-vdW-DF2": 0.0, "optB88-vdW": 0.0, "RPBE": 0.0}, {"member": "NiCp2", "note": "With shared crowding, 50 K. Any metal from the precursor by itself grows at this compound face's rates, though it would soon cover the face, so such growth may be false. The precursor's carbon has no sink in the model's main runs, so any that stays shuts the face, and limits the growth by assumption. A lack of deposition by the precursor alone, or a window's upper end, is therefore no sign that it's stable. In the other limit, if its carbon can also become graphite with no barrier, which may be too easy, the precursor alone first goes on depositing at 625 °C in rev-vdW-DF2. Such swings need the model's uniform layer, and may not be real.", "RPBE": 0.0}]}]}